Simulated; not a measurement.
{"material": "P4/nmm NdSF(001) on P4/nmm SnO(001)", "family": "junctions of semiconductors and insulators", "design": {"substrate": "SnO", "film": "NdSF", "fit": 1}, "method": "One abrupt interface between two stoichiometric slabs in vacuum, at 0 K, with the film strained to the substrate. Indices are on the axes of each space group's standard setting. Each crystal was relaxed beforehand in r²SCAN+rVV10 in VASP. The learned potential PET-MAD ranked its faces and endings, and with D3 chose the arrangement, and but for magnetic metals and some other magnets set the film's thinning and inner displacements and each slab's far face, which DFT holds as they are. r²SCAN+rVV10 in our DFT code (PAW, 480 eV, dipole correction) relaxed up to 6 Å on each side of the interface, and the same atoms of each slab alone, for up to three pairs of endings. The values are those of the pair with the highest work of separation less the cost of its two cuts, which is the potential's less what the bare slabs gain in DFT. Band edges are those of the unstrained bulk crystals in HSE06, plus any spin–orbit shift from r²SCAN in VASP, lined up by the atoms' potentials in each slab's middle, and followed to the interface along any field there.", "check_against_measurements": {"summary": "The valence offsets were compared with published measurements on 103 pairs, whatever face was measured, and the conduction offsets on 40, many of them derived from measured gaps. They were 0.91 and 0.93 eV off (root mean square). Half of the valence offsets were within 0.38 eV, but 19 missed by over 1 eV, and the worst by 3.9 eV. Sorted afterwards, those with a face that is said to be made neutral by a partly filled plane, or with a warning of a field, did no better than predicting no change, and those with a gap of over 6 eV were about 1.2 eV off. The work and the dipole are unchecked. About a fifth of the library was added after this comparison: most of its magnets, ordered alloys and semimetals, every crystal of over 24 atoms, and those with Pr, Nd or a noble gas.", "properties": {"valence offset": {"bar": "missed, with a mean error in a change of 0.92 eV, against a bar of 0.35 and 1.76 for predicting no change", "least_change_taken_as_resolved": "0.95 eV"}, "conduction offset": {"bar": "missed, with a mean error in a change of 0.70 eV, against a bar of 0.35 and 1.42 for predicting no change", "least_change_taken_as_resolved": "0.95 eV"}}}, "warnings": ["The 4f electrons of Nd are held in the core, as for a trivalent atom, by pslibrary's PAW files with an added f projector that was set by agreement with VASP.", "In real NdSF, 4f levels can lie inside this gap, which may then be narrower, and neither code has them.", "Nothing tests how far the two crystals would react in time, or whether this interface could be grown. Other faces, endings or oxygen contents can give very different values."], "caution": "Some of these results are doubtful; see the notes after them.", "substrate": {"formula": "SnO", "space_group": "P4/nmm", "lattice_lengths_A": [3.797, 3.797, 4.771], "face": "(001)", "cells_in_the_ending": 1, "outer_planes_before_relaxing": "Sn, O₂ at 1.2 Å, Sn at 2.3 Å", "on_the_relaxed_bare_face": "each element's outermost atom lies at a depth of 0.0 Å for Sn and 1.2 Å for O", "hse06_gap_eV": 0.24, "r2scan_rvv10_gap_without_spin_orbit_coupling_eV": -0.01, "spin_orbit_coupling_included": true, "bare_ionisation_energy_eV": 4.37, "bare_electron_affinity_eV": 4.12}, "film": {"formula": "NdSF", "space_group": "P4/nmm", "lattice_lengths_A": [3.932, 3.932, 6.899], "face": "(001)", "cells_in_the_ending": 1, "outer_planes_before_relaxing": "S, Nd at 0.9 Å, F₂ at 2.4 Å", "on_the_relaxed_bare_face": "each element's outermost atom lies at a depth of 0.0 Å for S, 1.0 Å for Nd and 2.6 Å for F", "note": "The lattice lengths are the unstrained crystal's, and the bare levels the strained film's.", "hse06_gap_eV": 2.05, "r2scan_rvv10_gap_without_spin_orbit_coupling_eV": 1.61, "spin_orbit_coupling_included": true, "bare_ionisation_energy_eV": 6.97, "bare_electron_affinity_eV": 4.91}, "fit": "1 cell of NdSF(001) on 1 of SnO(001), with [010] along [100], in 14.4 Å² and 38 atoms; the film is strained by −3.4% and −3.4% in the plane and +3.9% along its normal", "values": {"valence_offset_eV": -1.73, "conduction_offset_eV": 0.08, "work_of_separation_J_per_m2": 0.74, "shortest_distance_across_A": 3.34, "interface_dipole_eV": 0.87, "alignment": "between types I and II, as the two conduction edges are nearly level"}, "standard_errors": {"valence_offset_eV": 0.2, "conduction_offset_eV": 0.2, "interface_dipole_eV": 0.2}, "definitions": {"valence_offset_eV": "The film's valence edge less the substrate's.", "conduction_offset_eV": "The film's conduction edge less the substrate's.", "work_of_separation_J_per_m2": "The energy to part the interface into two relaxed slabs, with the film still strained.", "shortest_distance_across_A": "The shortest distance between an atom of the substrate and one of the film.", "interface_dipole_eV": "How far joining raises the film's levels against the substrate's, from where a common vacuum level puts them.", "standard_errors": "Rough allowances for tied endings, a field in a slab, charge in r²SCAN's bands or a semimetal's gap on the k-mesh. They aren't statistical, and leave out the method's own error."}, "search": ["the learned potential PET-MAD, with D3's dispersion, relaxed 32 placings, and has a work of separation of 0.67 J/m² for this one", "SnO ends, before relaxing and in one cell of its face, in Sn, O₂ at 1.2 Å, Sn at 2.3 Å", "NdSF ends, before relaxing and in one cell of its face, in S, Nd at 0.9 Å, F₂ at 2.4 Å", "the potential has no spin, and was given La in place of Nd"], "other_endings": [], "bonding": "shortest distance across 3.34 Å (Nd–Sn, the film's atom first); contacts within 1.17 times their covalent radii and 0.7 Å of both atoms' shortest: Nd–Sn 6.9 per nm² at 3.34 Å", "structure": {"cell_A": [[3.797, 0.0, 0.0], [0.0, 3.797, 0.0], [0.0, 0.0, 57.6]], "symbols": "Sn O O Sn Sn O O Sn Sn O O Sn Sn O O Sn Sn O O Sn S Nd F F Nd S S Nd F F Nd S S Nd F F Nd S", "substrate_atoms": 20, "positions_from_the_learned_potential_A": [[3.79, 1.9, 6.79], [3.79, 0.0, 7.95], [1.89, 1.9, 7.95], [1.89, 0.0, 9.1], [0.0, 1.9, 11.69], [0.0, 0.0, 12.84], [1.9, 1.9, 12.84], [1.9, 0.0, 14.0], [0.0, 1.9, 16.46], [0.0, 0.0, 17.61], [1.9, 1.9, 17.61], [1.9, 0.0, 18.77], [0.0, 1.9, 21.23], [0.0, 0.0, 22.39], [1.9, 1.9, 22.39], [1.9, 0.0, 23.54], [0.01, 1.9, 26.16], [0.0, 3.8, 27.31], [1.9, 1.9, 27.31], [1.9, 3.79, 28.44], [1.92, 3.8, 50.81], [0.02, 1.89, 49.77], [1.92, 1.9, 48.07], [0.02, 3.79, 48.07], [1.91, 3.79, 46.39], [0.02, 1.9, 45.41], [1.91, 3.8, 43.36], [0.02, 1.9, 42.43], [1.91, 1.9, 40.8], [0.02, 3.8, 40.8], [1.91, 3.8, 39.18], [0.02, 1.9, 38.24], [1.91, 3.8, 36.19], [0.02, 1.9, 35.23], [1.92, 1.9, 33.53], [0.02, 3.79, 33.53], [1.91, 3.79, 31.85], [0.01, 1.9, 30.81]], "relaxed_positions_A": [[3.79, 1.9, 6.79], [3.79, 0.0, 7.95], [1.89, 1.9, 7.95], [1.89, 0.0, 9.1], [0.0, 1.9, 11.69], [0.0, 0.0, 12.84], [1.9, 1.9, 12.84], [1.9, 0.0, 14.0], [0.0, 1.9, 16.46], [0.0, 0.0, 17.61], [1.9, 1.9, 17.61], [1.9, 0.0, 18.77], [0.0, 1.9, 21.23], [0.0, 0.0, 22.39], [1.9, 1.9, 22.39], [1.9, 0.0, 23.54], [0.01, 1.9, 26.17], [0.01, 3.8, 27.32], [1.9, 1.9, 27.32], [1.91, 3.8, 28.46], [1.91, 3.8, 50.59], [0.01, 1.89, 49.55], [1.91, 1.9, 47.85], [0.01, 3.79, 47.85], [1.91, 3.79, 46.17], [0.01, 1.9, 45.19], [1.91, 3.8, 43.14], [0.01, 1.9, 42.2], [1.91, 1.9, 40.58], [0.01, 3.79, 40.58], [1.91, 3.79, 38.95], [0.01, 1.9, 38.02], [1.91, 3.8, 35.97], [0.01, 1.9, 35.04], [1.91, 1.9, 33.42], [0.01, 3.8, 33.42], [1.91, 3.8, 31.8], [0.01, 1.9, 30.78]], "largest_force_eV_per_A": 0.053}, "notes_on_the_results": {"warnings": ["r²SCAN all but closes SnO's gap, so its edges are less sure.", "In the slab of NdSF, the elements' potentials have shifted from the bulk's by amounts that differ by 0.35 eV, and their mean places its edges.", "In r²SCAN's narrower gaps the two crystals' bands overlap, so charge that passes between them may make the offsets too small."]}, "run_times": ["structure search with the learned potential PET-MAD and D3 (38 atoms): 97 s on 16 vCPUs (AMD EPYC).", "r²SCAN+rVV10 potentials and edges of a bulk crystal in our DFT code, 2 runs (4 to 6 atoms): 4 to 7 s each on 16 vCPUs (AMD EPYC, Intel Xeon).", "HSE06 band edges of a bulk crystal in our DFT code (4 atoms): 8 s on 16 vCPUs (AMD EPYC).", "HSE06 band edges of a bulk crystal in our DFT code (6 atoms): 16 s on 16 vCPUs (AMD EPYC).", "r²SCAN+rVV10 relaxation of a slab in our DFT code, 3 runs (18 to 38 atoms): 21 to 59 s each on 16 vCPUs (AMD EPYC).", "r²SCAN+rVV10 single point of a slab in our DFT code, 3 runs (18 to 38 atoms): 10 to 62 s each on 16 vCPUs (AMD EPYC)."]}